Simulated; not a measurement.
{"series": "A free film of polar orthorhombic (Pca2₁) HfO2 with (011) faces, 8 layers of cations thick, at its crystal's own lattice, with n × (HCl taken up) on each face of the cell", "what_changes": "the number n", "about": "These values are gathered from the members' own records, and the series may have further members that aren't given here. A pair of members is compared in the methods that have both. The methods disagree on it if two put it in opposite orders, each by more than any stated margin, and it's otherwise too close to tell if one is within that margin. Signs are counted likewise. A percentage is null where the mean size is within the margin. Agreement between methods doesn't show that they're right.", "quantities": [{"quantity": "the film's energy over the compound's usual crystal, against free HCl at 0 K, in meV per cation", "methods_and_checks": ["Single points, in VASP unless another code is named, on r²SCAN+rVV10 structures that the learned potential PET-MAD searched, at 0 K with static nuclei. One-shot HSE06 is HSE06's energy and levels on r²SCAN+rVV10's orbitals, without self-consistency. It hasn't been checked against measurements. A search with twice the effort, from another seed, found a lower form, by over 0.02 J/m², in 3 of 34 films with an ending or moved ions that keep their phase. The largest gain was 0.09 J/m², or 8% of their mean surface energy. The records give the forms so found, but a film with no such start may have missed as much."], "members": [{"member": "n = 1", "note": "A film that we count as having left this phase is 0.11 J/m² lower in r²SCAN+rVV10. Its faces have over 11 μC/cm² of uncancelled charge. Any faces with which it leaves its phase are passed over, so its faces needn't be those that it has at other thicknesses. The bare film that its change counts from is only metastable, 0.36 J/m² over one that has left the phase, in r²SCAN+rVV10.", "r²SCAN+rVV10": 351.2, "r²SCAN": 311.0, "PBEsol": 289.1, "LDA": 306.5, "one-shot HSE06": 288.0}, {"member": "n = 3", "note": "A film that we count as having left this phase is 0.04 J/m² lower in r²SCAN+rVV10. Its faces have over 11 μC/cm² of uncancelled charge. The bare film that its change counts from is only metastable, 0.36 J/m² over one that has left the phase, in r²SCAN+rVV10. Some of its molecules are on no cation, and its levels depend on how those are turned, so they aren't compared.", "r²SCAN+rVV10": 53.6, "r²SCAN": 68.1, "PBEsol": 37.2, "LDA": -44.0, "one-shot HSE06": 87.7}], "agreement": {"margin": 3.0, "all methods": {"on_each_member's_sign": {"agree": 1, "disagree": 1}, "on_each_pair's_order": {"agree": 1, "disagree": 0}}, "r²SCAN against r²SCAN+rVV10": {"on_each_member's_sign": {"agree": 2, "disagree": 0}, "on_each_pair's_order": {"agree": 1, "disagree": 0}, "mean_difference": -12.8, "mean_absolute_difference_as_percent_of_the_mean_size": 13.5, "mean_absolute_difference_in_changes_between_members_as_percent_of_their_mean_size": 18.4}, "PBEsol against r²SCAN+rVV10": {"on_each_member's_sign": {"agree": 2, "disagree": 0}, "on_each_pair's_order": {"agree": 1, "disagree": 0}, "mean_difference": -39.2, "mean_absolute_difference_as_percent_of_the_mean_size": 19.4, "mean_absolute_difference_in_changes_between_members_as_percent_of_their_mean_size": 15.4}, "LDA against r²SCAN+rVV10": {"on_each_member's_sign": {"agree": 1, "disagree": 1}, "on_each_pair's_order": {"agree": 1, "disagree": 0}, "mean_difference": -71.1, "mean_absolute_difference_as_percent_of_the_mean_size": 35.2, "mean_absolute_difference_in_changes_between_members_as_percent_of_their_mean_size": 17.8}, "one-shot HSE06 against r²SCAN+rVV10": {"on_each_member's_sign": {"agree": 2, "disagree": 0}, "on_each_pair's_order": {"agree": 1, "disagree": 0}, "mean_difference": -14.5, "mean_absolute_difference_as_percent_of_the_mean_size": 24.0, "mean_absolute_difference_in_changes_between_members_as_percent_of_their_mean_size": 32.7}}}, {"quantity": "the energy of the change from the bare film, against free HCl at 0 K, in eV for each (HCl taken up)", "methods_and_checks": ["Single points, in VASP unless another code is named, on r²SCAN+rVV10 structures that the learned potential PET-MAD searched, at 0 K with static nuclei. One-shot HSE06 is HSE06's energy and levels on r²SCAN+rVV10's orbitals, without self-consistency. It hasn't been checked against measurements. A search with twice the effort, from another seed, found a lower form, by over 0.02 J/m², in 3 of 34 films with an ending or moved ions that keep their phase. The largest gain was 0.09 J/m², or 8% of their mean surface energy. The records give the forms so found, but a film with no such start may have missed as much."], "members": [{"member": "n = 1", "note": "A film that we count as having left this phase is 0.11 J/m² lower in r²SCAN+rVV10. Its faces have over 11 μC/cm² of uncancelled charge. Any faces with which it leaves its phase are passed over, so its faces needn't be those that it has at other thicknesses. The bare film that its change counts from is only metastable, 0.36 J/m² over one that has left the phase, in r²SCAN+rVV10.", "r²SCAN+rVV10": -2.546, "r²SCAN": -2.382, "PBEsol": -2.231, "LDA": -2.526, "one-shot HSE06": -2.282}, {"member": "n = 3", "note": "A film that we count as having left this phase is 0.04 J/m² lower in r²SCAN+rVV10. Its faces have over 11 μC/cm² of uncancelled charge. The bare film that its change counts from is only metastable, 0.36 J/m² over one that has left the phase, in r²SCAN+rVV10. Some of its molecules are on no cation, and its levels depend on how those are turned, so they aren't compared.", "r²SCAN+rVV10": -1.642, "r²SCAN": -1.442, "PBEsol": -1.415, "LDA": -1.776, "one-shot HSE06": -1.295}], "agreement": {"margin": 0.03, "all methods": {"on_each_member's_sign": {"agree": 2, "disagree": 0}, "on_each_pair's_order": {"agree": 1, "disagree": 0}}, "r²SCAN against r²SCAN+rVV10": {"on_each_member's_sign": {"agree": 2, "disagree": 0}, "on_each_pair's_order": {"agree": 1, "disagree": 0}, "mean_difference": 0.182, "mean_absolute_difference_as_percent_of_the_mean_size": 8.7, "mean_absolute_difference_in_changes_between_members_as_percent_of_their_mean_size": 4.0}, "PBEsol against r²SCAN+rVV10": {"on_each_member's_sign": {"agree": 2, "disagree": 0}, "on_each_pair's_order": {"agree": 1, "disagree": 0}, "mean_difference": 0.271, "mean_absolute_difference_as_percent_of_the_mean_size": 12.9, "mean_absolute_difference_in_changes_between_members_as_percent_of_their_mean_size": 9.7}, "LDA against r²SCAN+rVV10": {"on_each_member's_sign": {"agree": 2, "disagree": 0}, "on_each_pair's_order": {"agree": 1, "disagree": 0}, "mean_difference": -0.057, "mean_absolute_difference_as_percent_of_the_mean_size": 3.7, "mean_absolute_difference_in_changes_between_members_as_percent_of_their_mean_size": 17.0}, "one-shot HSE06 against r²SCAN+rVV10": {"on_each_member's_sign": {"agree": 2, "disagree": 0}, "on_each_pair's_order": {"agree": 1, "disagree": 0}, "mean_difference": 0.305, "mean_absolute_difference_as_percent_of_the_mean_size": 14.6, "mean_absolute_difference_in_changes_between_members_as_percent_of_their_mean_size": 9.2}}}, {"quantity": "the polar shift in the film's middle, as a percentage of the crystal's", "methods_and_checks": ["Single points, in VASP unless another code is named, on r²SCAN+rVV10 structures that the learned potential PET-MAD searched, at 0 K with static nuclei. One-shot HSE06 is HSE06's energy and levels on r²SCAN+rVV10's orbitals, without self-consistency. It hasn't been checked against measurements. A search with twice the effort, from another seed, found a lower form, by over 0.02 J/m², in 3 of 34 films with an ending or moved ions that keep their phase. The largest gain was 0.09 J/m², or 8% of their mean surface energy. The records give the forms so found, but a film with no such start may have missed as much. With hydrogen on the faces, the levels depend on which of several nearly tied arrangements is lowest. In 33 of our first 94 watered films with several forms, those within 0.1 eV of each other differed by over 0.5 eV in the vacuum's step, and by up to 1.9 eV, or 30% of an ionisation energy."], "members": [{"member": "n = 1", "note": "A film that we count as having left this phase is 0.11 J/m² lower in r²SCAN+rVV10. Its faces have over 11 μC/cm² of uncancelled charge. Any faces with which it leaves its phase are passed over, so its faces needn't be those that it has at other thicknesses. The bare film that its change counts from is only metastable, 0.36 J/m² over one that has left the phase, in r²SCAN+rVV10.", "r²SCAN+rVV10": 65.0}, {"member": "n = 3", "note": "A film that we count as having left this phase is 0.04 J/m² lower in r²SCAN+rVV10. Its faces have over 11 μC/cm² of uncancelled charge. The bare film that its change counts from is only metastable, 0.36 J/m² over one that has left the phase, in r²SCAN+rVV10. Some of its molecules are on no cation, and its levels depend on how those are turned, so they aren't compared.", "r²SCAN+rVV10": 59.0}]}]}